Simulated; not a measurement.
{"material": "Pnnm FeP₂(101) on P4mm BaTiO₃(100)", "family": "junctions of semiconductors and insulators", "design": {"substrate": "BaTiO3", "film": "FeP2", "fit": 1}, "method": "One abrupt interface between two stoichiometric slabs in vacuum, at 0 K, with the film strained to the substrate. Indices are on the axes of each space group's standard setting. Each crystal was relaxed beforehand in r²SCAN+rVV10 in VASP. The learned potential PET-MAD ranked its faces and endings, and with D3 chose the arrangement, and but for magnetic metals and some other magnets set the film's thinning and inner displacements and each slab's far face, which DFT holds as they are. r²SCAN+rVV10 in our DFT code (PAW, 480 eV, dipole correction) relaxed up to 6 Å on each side of the interface, and the same atoms of each slab alone, for up to three pairs of endings. The values are those of the pair with the highest work of separation less the cost of its two cuts, which is the potential's less what the bare slabs gain in DFT. Band edges are those of the unstrained bulk crystals in HSE06, plus any spin–orbit shift from r²SCAN in VASP, lined up by the atoms' potentials in each slab's middle, and followed to the interface along any field there.", "check_against_measurements": {"summary": "The valence offsets were compared with published measurements on 103 pairs, whatever face was measured, and the conduction offsets on 40, many of them derived from measured gaps. They were 0.91 and 0.93 eV off (root mean square). Half of the valence offsets were within 0.38 eV, but 19 missed by over 1 eV, and the worst by 3.9 eV. Sorted afterwards, those with a face that is said to be made neutral by a partly filled plane, or with a warning of a field, did no better than predicting no change, and those with a gap of over 6 eV were about 1.2 eV off. The work and the dipole are unchecked. About a fifth of the library was added after this comparison: most of its magnets, ordered alloys and semimetals, every crystal of over 24 atoms, and those with Pr, Nd or a noble gas.", "properties": {"valence offset": {"bar": "missed, with a mean error in a change of 0.92 eV, against a bar of 0.35 and 1.76 for predicting no change", "least_change_taken_as_resolved": "0.95 eV"}, "conduction offset": {"bar": "missed, with a mean error in a change of 0.70 eV, against a bar of 0.35 and 1.42 for predicting no change", "least_change_taken_as_resolved": "0.95 eV"}}}, "warnings": ["Nothing tests how far the two crystals would react in time, or whether this interface could be grown. Other faces, endings or oxygen contents can give very different values."], "caution": "Some of these results are doubtful; see the notes after them.", "substrate": {"formula": "BaTiO3", "space_group": "P4mm", "lattice_lengths_A": [3.976, 3.976, 4.038], "face": "(100)", "cells_in_the_ending": 1, "outer_planes_before_relaxing": "TiO₂, BaO at 2.0 Å", "on_the_relaxed_bare_face": "each element's outermost atom lies at a depth of 0.0 Å for O, 0.1 Å for Ti and 1.9 Å for Ba", "hse06_gap_eV": 3.28, "r2scan_rvv10_gap_without_spin_orbit_coupling_eV": 2.21, "spin_orbit_coupling_included": true, "bare_ionisation_energy_eV": 7.45, "bare_electron_affinity_eV": 4.17}, "film": {"formula": "FeP2", "space_group": "Pnnm", "lattice_lengths_A": [4.918, 5.621, 2.711], "face": "(101)", "cells_in_the_ending": 1, "outer_planes_before_relaxing": "P₂, Fe₂ at 0.4 Å, P₂ at 0.8 Å, P₂ at 2.4 Å", "on_the_relaxed_bare_face": "each element's outermost atom lies at a depth of 0.0 Å for P and 0.3 Å for Fe", "note": "The lattice lengths are the unstrained crystal's, and the bare levels the strained film's.", "hse06_gap_eV": 1.61, "r2scan_rvv10_gap_without_spin_orbit_coupling_eV": 0.68, "spin_orbit_coupling_included": false, "bare_ionisation_energy_eV": 5.78, "bare_electron_affinity_eV": 4.17}, "fit": "1 cell of FeP₂(101) on 2 of BaTiO₃(100), with [010] along [011], in 32.1 Å² and 110 atoms; the film is strained by +1.6% and +0.1% in the plane and −0.1% along its normal", "values": {"valence_offset_eV": 1.98, "conduction_offset_eV": 0.31, "work_of_separation_J_per_m2": 1.87, "shortest_distance_across_A": 1.68, "interface_dipole_eV": 0.31, "alignment": "staggered (type II), with the lower conduction edge in BaTiO₃ and the higher valence edge in FeP₂"}, "standard_errors": {}, "definitions": {"valence_offset_eV": "The film's valence edge less the substrate's.", "conduction_offset_eV": "The film's conduction edge less the substrate's.", "work_of_separation_J_per_m2": "The energy to part the interface into two relaxed slabs, with the film still strained.", "shortest_distance_across_A": "The shortest distance between an atom of the substrate and one of the film.", "interface_dipole_eV": "How far joining raises the film's levels against the substrate's, from where a common vacuum level puts them."}, "search": ["the learned potential PET-MAD, with D3's dispersion, relaxed 32 placings of 2 pairs of endings, and has a work of separation of 1.98 J/m² for this one", "BaTiO₃ ends, before relaxing and in one cell of its face, in TiO₂, BaO at 2.0 Å", "FeP₂ ends, before relaxing and in one cell of its face, in P₂, Fe₂ at 0.4 Å, P₂ at 0.8 Å, P₂ at 2.4 Å"], "other_endings": ["in the same DFT with BaTiO₃ ending in BaO, TiO₂ at 2.0 Å, which ranks 1.24 J/m² behind: valence offset −0.26 eV, conduction offset −1.93 eV, dipole +1.70 eV and work of separation 0.62 J/m², with a bare ionisation energy of 3.83 eV for BaTiO₃ and P–O nearest across (its joined cell's furthest atom, of P, moved 0.19 Å; less sure, for a field in a slab, next to no gap in the joined cell and states deep in a bare slab's gap)"], "bonding": "shortest distance across 1.68 Å (P–O, the film's atom first); contacts within 1.17 times their covalent radii and 0.7 Å of both atoms' shortest: P–O 3.1 per nm² at 1.68 Å, Fe–O 6.2 per nm² at 1.95–2.07 Å, P–Ti 6.2 per nm² at 2.43–2.67 Å", "structure": {"cell_A": [[3.976, 4.038, 0.0], [-3.976, 4.038, 0.0], [0.0, 0.0, 56.0]], "symbols": "Ba O Ti O O Ba O Ti O O Ba O Ti O O Ba O Ti O O Ba O Ti O O Ba O Ti O O Ba O Ti O O Ba O Ti O O Ba O Ti O O Ba O Ti O O P P Fe Fe P P P P Fe Fe P P P P Fe Fe P P P P Fe Fe P P P P Fe Fe P P P P Fe Fe P P P P Fe Fe P P P P Fe Fe P P P P Fe Fe P P P P Fe Fe P P", "substrate_atoms": 50, "positions_from_the_learned_potential_A": [[0.01, 0.02, 7.3], [-2.0, 6.01, 7.25], [2.0, 2.07, 9.14], [1.99, 3.97, 9.15], [-0.01, 1.98, 9.16], [0.0, 0.01, 11.2], [-1.99, 6.01, 11.19], [1.99, 2.09, 13.16], [1.99, 3.95, 13.16], [-0.0, 1.97, 13.16], [-0.0, 0.01, 15.15], [-1.99, 6.01, 15.15], [1.99, 2.09, 17.14], [1.99, 3.95, 17.14], [-0.0, 1.97, 17.14], [-0.0, 0.01, 19.13], [-1.99, 6.01, 19.13], [1.94, 2.08, 21.07], [1.99, 3.95, 21.1], [0.04, 1.96, 21.13], [3.94, 4.02, 23.06], [2.0, 2.04, 23.14], [-2.02, 5.87, 25.06], [2.27, 4.03, 25.21], [0.06, 2.14, 25.13], [0.01, 4.06, 7.3], [1.98, 6.01, 7.25], [-1.97, 2.07, 9.14], [-1.99, 3.97, 9.15], [-0.01, 6.02, 9.16], [0.0, 4.05, 11.2], [1.99, 6.01, 11.19], [-1.99, 2.09, 13.16], [-1.99, 3.95, 13.16], [-0.0, 6.01, 13.16], [-0.0, 4.05, 15.15], [1.99, 6.01, 15.15], [-1.99, 2.09, 17.14], [-1.99, 3.95, 17.14], [-0.0, 6.01, 17.14], [-0.0, 4.05, 19.13], [1.99, 6.01, 19.13], [-2.03, 2.08, 21.07], [-1.96, 3.95, 21.13], [0.03, 6.01, 21.12], [0.01, 4.02, 23.1], [2.0, 5.98, 23.12], [-2.03, 2.09, 25.04], [-2.06, 4.02, 24.87], [0.03, 5.9, 25.17], [-1.88, 4.84, 48.75], [0.98, 3.72, 48.74], [0.09, 5.68, 48.41], [0.16, 1.72, 48.41], [-1.87, 2.63, 48.27], [3.18, 3.7, 48.27], [1.15, 1.67, 46.52], [0.13, 4.68, 46.52], [-0.82, 6.69, 46.12], [-0.83, 2.65, 46.12], [-2.8, 3.6, 45.74], [2.23, 4.66, 45.74], [0.25, 2.62, 44.18], [-0.78, 5.61, 44.19], [2.24, 3.58, 43.78], [-1.73, 3.58, 43.78], [0.26, 0.51, 43.38], [1.3, 5.6, 43.37], [-0.67, 3.56, 41.81], [2.26, 2.51, 41.81], [1.32, 4.52, 41.41], [-2.66, 4.52, 41.41], [-0.67, 1.45, 41.01], [0.37, 6.54, 41.0], [-1.6, 4.5, 39.44], [1.34, 3.45, 39.44], [0.39, 5.46, 39.04], [0.39, 1.43, 39.04], [-1.59, 2.39, 38.63], [-0.56, 7.48, 38.63], [-2.53, 5.44, 37.07], [0.41, 4.39, 37.07], [-0.53, 6.41, 36.67], [-0.53, 2.37, 36.67], [-2.52, 3.33, 36.26], [2.49, 4.38, 36.26], [0.52, 2.34, 34.7], [-0.51, 5.33, 34.7], [2.51, 3.31, 34.29], [-1.46, 3.31, 34.3], [-3.45, 4.28, 33.89], [1.57, 5.32, 33.89], [-0.4, 3.28, 32.33], [-1.44, 6.27, 32.33], [1.59, 4.25, 31.92], [-2.39, 4.25, 31.92], [-0.38, 1.17, 31.56], [0.64, 6.25, 31.54], [-1.29, 4.22, 30.02], [1.64, 3.15, 29.97], [0.69, 5.16, 29.57], [0.7, 1.15, 29.57], [-1.28, 2.12, 29.2], [-0.25, 7.16, 29.2], [-2.13, 5.17, 27.64], [0.75, 4.07, 27.62], [-0.13, 6.12, 27.21], [-0.14, 2.02, 27.1], [-2.09, 3.01, 27.34], [2.84, 4.06, 26.79]], "relaxed_positions_A": [[0.01, 0.02, 7.3], [-2.0, 6.01, 7.25], [2.0, 2.07, 9.14], [1.99, 3.97, 9.15], [-0.01, 1.98, 9.16], [0.0, 0.01, 11.2], [-1.99, 6.01, 11.19], [1.99, 2.09, 13.16], [1.99, 3.95, 13.16], [0.0, 1.97, 13.16], [0.0, 0.01, 15.15], [-1.99, 6.01, 15.15], [1.99, 2.09, 17.14], [1.99, 3.95, 17.14], [0.0, 1.97, 17.14], [0.0, 0.01, 19.13], [-1.99, 6.01, 19.13], [2.03, 2.09, 21.11], [1.97, 3.95, 21.09], [-0.03, 1.97, 21.12], [3.95, 4.04, 23.07], [1.99, 2.04, 23.11], [-2.01, 5.87, 25.09], [2.24, 4.0, 25.2], [0.02, 2.12, 25.06], [0.01, 4.06, 7.3], [1.98, 6.01, 7.25], [-1.97, 2.07, 9.14], [-1.99, 3.97, 9.15], [-0.01, 6.02, 9.16], [0.0, 4.05, 11.2], [1.99, 6.01, 11.19], [-1.99, 2.09, 13.16], [-1.99, 3.95, 13.16], [0.0, 6.01, 13.16], [0.0, 4.05, 15.15], [1.99, 6.01, 15.15], [-1.99, 2.09, 17.14], [-1.99, 3.95, 17.14], [0.0, 6.01, 17.14], [0.0, 4.05, 19.13], [1.99, 6.01, 19.13], [-1.94, 2.09, 21.11], [-1.99, 3.95, 21.13], [-0.03, 6.02, 21.11], [0.04, 4.03, 23.11], [1.97, 5.99, 23.1], [-2.01, 2.12, 25.07], [-2.05, 4.03, 24.88], [0.02, 5.92, 25.16], [-1.87, 4.75, 48.81], [1.0, 3.63, 48.81], [0.1, 5.6, 48.48], [0.17, 1.64, 48.47], [-1.85, 2.54, 48.34], [3.2, 3.62, 48.33], [1.17, 1.59, 46.58], [0.15, 4.59, 46.59], [-0.8, 6.61, 46.19], [-0.82, 2.56, 46.18], [-2.79, 3.51, 45.8], [2.25, 4.57, 45.8], [0.27, 2.53, 44.25], [-0.77, 5.52, 44.25], [2.26, 3.5, 43.85], [-1.72, 3.5, 43.85], [0.28, 0.43, 43.44], [1.31, 5.51, 43.44], [-0.66, 3.47, 41.88], [2.28, 2.42, 41.88], [1.33, 4.44, 41.47], [-2.64, 4.44, 41.48], [-0.65, 1.37, 41.07], [0.39, 6.45, 41.07], [-1.58, 4.42, 39.5], [1.35, 3.37, 39.51], [0.41, 5.38, 39.1], [0.41, 1.34, 39.1], [-1.58, 2.31, 38.7], [-0.54, 7.39, 38.7], [-2.51, 5.36, 37.13], [0.43, 4.31, 37.14], [-0.52, 6.32, 36.73], [-0.52, 2.28, 36.73], [-2.5, 3.25, 36.33], [2.51, 4.3, 36.32], [0.54, 2.26, 34.76], [-0.5, 5.25, 34.76], [2.53, 3.22, 34.36], [-1.45, 3.22, 34.36], [-3.43, 4.19, 33.96], [1.58, 5.24, 33.95], [-0.39, 3.2, 32.39], [-1.43, 6.19, 32.39], [1.6, 4.16, 31.99], [-2.37, 4.17, 31.99], [-0.38, 1.09, 31.59], [0.67, 6.18, 31.58], [-1.31, 4.17, 30.05], [1.61, 3.09, 30.02], [0.66, 5.09, 29.6], [0.69, 1.09, 29.63], [-1.33, 2.08, 29.19], [-0.27, 7.12, 29.21], [-2.17, 5.16, 27.66], [0.76, 4.07, 27.59], [-0.16, 6.09, 27.21], [-0.1, 2.0, 26.99], [-2.09, 2.99, 27.34], [2.84, 4.06, 26.77]], "largest_force_eV_per_A": 0.065}, "notes_on_the_results": {"warnings": ["The slab of FeP₂ carries a field, by which its levels are put 0.31 eV lower at the interface than in its middle. The values are less sure for that.", "Alone, the slab of FeP₂ has states deep in its gap, as a face that isn't fully reconstructed does. Its bare levels, the dipole and the work may therefore be far from a real surface's, and so may the line-up where the crystals hardly bond."]}, "run_times": ["structure search with the learned potential PET-MAD and D3 (110 atoms): 312 s on 16 vCPUs (AMD EPYC).", "r²SCAN+rVV10 potentials and edges of a bulk crystal in our DFT code, 2 runs (5 to 6 atoms): 7 s each on 16 vCPUs (AMD EPYC, Intel Xeon).", "HSE06 band edges of a bulk crystal in our DFT code, 2 runs (5 to 6 atoms): 6 to 14 s each on 16 vCPUs (AMD EPYC, Intel Xeon).", "r²SCAN+rVV10 relaxation of a slab in our DFT code, 5 runs (50 to 110 atoms): 61 to 510 s each on 16 vCPUs (AMD EPYC, Intel Xeon).", "r²SCAN+rVV10 single point of a slab in our DFT code, 5 runs (50 to 110 atoms): 21 to 125 s each on 16 vCPUs (AMD EPYC, Intel Xeon)."]}